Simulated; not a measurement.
{"formula": "Ra4Ni3CoS8", "space_group": "Amm2", "property": "orbital make-up of the electronic states", "method": {"name": "r²SCAN, with Löwdin's projections of the states", "program": "our DFT code", "known_error": "In our tests on 61 crystals, our DFT code and VASP agreed within 0.05 eV on a centre and 1 point on a share nine times in ten, but another choice of orbitals often changes a share by 10 to 60% of itself, and typically moves a centre by 0.1 eV, or by 0.3 for an early metal's d and 0.7 for a metal's p."}, "notes": ["Our DFT code projects the states on free atoms' orbitals, made orthogonal by Löwdin's method, and our own script averages over energy, so counts and shares are approximate.", "A shell's centre is the mean energy of the middle 80% of its filled states, over all its element's atoms, and its marks are the means around their 10% and 90% points. Its count includes its share of the bonds, so a formally empty shell has one too.", "Energies are from the Fermi level, and states are counted down to −12 eV, or −17 for S 3p. A shell may have gaps between its marks, so its centre is a mean and needn't be a level. Weight in a distant band can pull a mark far out, and the centre too.", "Densities of states are of both spins, and are converged to about 5%, except beside narrow peaks and in dips. Those at the Fermi level are averaged over about 0.1 eV, so beside a steep edge they take in its tail.", "The rest of the states lies in shells that aren't named, such as most elements' outer s, or in no orbital, as between the atoms. Most metals' empty p shells aren't projected on, so their neighbours' counts and shares take in part of that weight.", "The empty d shell of Ra is projected on for the shares, and not for the counts.", "The d shell of Ra is wide enough to take in part of the neighbours' states, so its weight at the Fermi level can be too high.", "The values leave out spin–orbit coupling.", "The remaining notes are on the crystal's structure and ground state.", "Nearly all the compounds of Ra from which the hull is built are copies of like elements' compounds, so a missing competing phase is likelier than usual.", "Without a U, r²SCAN can turn an insulating sulfide or selenide with moments into a metal, as r²SCAN did GaV₄S₈ in our tests, though most such metals had no gap in HSE06 either.", "r²SCAN can give a metal moments that are too large, or that the real one lacks, and can choose the wrong order."], "caution": "The crystal's structure or ground state is in some doubt; see the notes after the results.", "structure": {"cell": {"a": 4.609, "b": 9.21, "c": 18.061}, "sites": [["Ra", "2a", 0, 0, 0], ["Ra", "2a", 0, 0, 0.4992], ["Ra", "4e", 0.5, 0.2476, 0.1971], ["Ni", "2a", 0, 0, 0.3087], ["Ni", "4e", 0.5, 0.2491, 0.3897], ["Co", "2a", 0, 0, 0.8059], ["S", "2a", 0, 0, 0.1801], ["S", "2a", 0, 0, 0.6792], ["S", "2b", 0.5, 0, 0.3483], ["S", "2b", 0.5, 0, 0.8507], ["S", "4d", 0, 0.25, 0.3497], ["S", "4e", 0.5, 0.2496, 0.5181]], "relaxed_in": "r²SCAN", "starting_structure": "a guess, made by putting other elements into another crystal's structure, with its cell estimated from like compounds, by learned potentials and a fit to DFT's volumes"}, "values": {"filled_shells": {"Ni 3d": {"electrons_per_atom": 8.5, "centre_eV": -2.85, "lower_mark_eV": -4.7, "upper_mark_eV": -1.3}, "Co 3d": {"electrons_per_atom": 7.5, "centre_eV": -2.97, "lower_mark_eV": -4.9, "upper_mark_eV": -0.9}, "S 3p": {"electrons_per_atom": 5.2, "centre_eV": -3.02, "lower_mark_eV": -5.6, "upper_mark_eV": -1.2}}, "states_at_the_fermi_level_per_eV_per_atom": 0.26, "mean_states_per_eV_per_atom_in_ranges_from_the_fermi_level": {"−1.5 to 0 eV": 0.52, "−0.3 to 0 eV": 0.11, "0 to 0.3 eV": 0.25, "0 to 1.5 eV": 0.32}, "shares_at_the_fermi_level_percent": {"Ni 3d": 60, "S 3p": 22, "Co 3d": 6, "Ra 6d": 6, "the rest": 5}, "states_at_the_fermi_level_per_eV_per_atom_of_its_element": {"Ra 6d": 0.063, "Ni 3d": 0.85, "Co 3d": 0.27, "S 3p": 0.12}}, "ground_state": {"method": "r²SCAN", "program": "our DFT code", "energy_above_hull_meV_per_atom": 22, "magnetic_order": "antiferromagnetic"}, "notes_on_the_results": {"notes": ["Within 1.5 eV of the Fermi level the density of states, per eV and atom and averaged over about 0.1 eV, is highest (1.15) at −1.35 eV. Within 1.5 eV of the Fermi level it is lowest (0.092) at −0.20 eV.", "The remaining notes are on the crystal's structure and ground state.", "In its magnetic order, a distortion shifts atoms by up to 0.01 Å, which is averaged out in the structure that is given."]}, "run_times": {"this_property": ["Our DFT code, r²SCAN single point with density of states, 2 runs (32 atoms, 100 k-points, 448-point k-mesh for the density of states, spin-polarised): 22 to 33 min each on 16 vCPUs (Intel Xeon).", "Of these, the runs added for the analysis of the shells (methods run: r²SCAN) used 5.8 vCPU-hours.", "Of these, the runs added for the analysis of the Fermi level (methods run: r²SCAN) used 8.9 vCPU-hours.", "A calculation may also rest on runs that weren't added for it."]}}